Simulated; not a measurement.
{"formula": "Ba3Ca3Mn2N8", "space_group": "P2_12_12_1", "property": "Bader charges", "method": {"name": "r²SCAN, with Bader's analysis of the density", "program": "our DFT code", "known_error": "In our tests on over 100 crystals, our DFT code's and VASP's mean charges of an element differed by 0.01 e in the median, and by about 0.3 e at most, in perchlorates, where our DFT code's match a calculation with all the electrons."}, "notes": ["Sites are numbered by element in the order of the structure's list, and are given only where an element's atoms differ by 0.05 e or more.", "A Bader charge is not an oxidation state: in a salt it's usually smaller, and in an alloy it also counts how the atoms share the space.", "Our own script averages the atoms' charges, and gives any maximum of the density on a bond between two like atoms of a non-metal or metalloid to those atoms.", "The remaining notes are on the crystal's structure and ground state.", "r²SCAN can choose the wrong magnetic order, or give one to a crystal that really has none."], "caution": "The crystal's structure or ground state is in some doubt; see the notes after the results.", "values": {"mean_charges_e": {"Ba": 1.4, "Ca": 1.48, "Mn": 1.55, "N": -1.47}, "charges_of_unlike_sites_e": {"N1": -1.49, "N2": -1.42, "N3": -1.5, "N4": -1.47, "N5": -1.46, "N6": -1.49, "N7": -1.46, "N8": -1.46}, "mean_basin_volumes_Å3": {"Ba": 24.6, "Ca": 12.9, "Mn": 7.9, "N": 17.3}}, "structure": {"cell": {"a": 9.343, "b": 9.996, "c": 11.41}, "sites": [["Ba", "4a", 0.0701, 0.005, 0.3668], ["Ba", "4a", 0.0741, 0.5142, 0.6289], ["Ba", "4a", 0.1228, 0.7227, 0.8951], ["Ca", "4a", 0.142, 0.2105, 0.1143], ["Ca", "4a", 0.209, 0.6264, 0.3553], ["Ca", "4a", 0.2188, 0.1304, 0.6476], ["Mn", "4a", 0.0369, 0.845, 0.6279], ["Mn", "4a", 0.0425, 0.3465, 0.3606], ["N", "4a", 0.0546, 0.9805, 0.086], ["N", "4a", 0.0671, 0.4652, 0.9344], ["N", "4a", 0.0726, 0.7432, 0.216], ["N", "4a", 0.0742, 0.2425, 0.7904], ["N", "4a", 0.1229, 0.2606, 0.4754], ["N", "4a", 0.1246, 0.7562, 0.5189], ["N", "4a", 0.1651, 0.9114, 0.7214], ["N", "4a", 0.1722, 0.4018, 0.2626]], "relaxed_in": "r²SCAN", "starting_structure": "a guess, made by putting other elements into another crystal's structure, and relaxing or resizing it with learned potentials"}, "ground_state": {"method": "r²SCAN", "program": "our DFT code", "energy_above_hull_meV_per_atom": 0, "magnetic_order": "ferromagnetic"}, "notes_on_the_results": {"notes": ["The remaining notes are on the crystal's structure and ground state.", "Calculated moments can open a gap as narrow as this crystal's in one that is really a metal, as r²SCAN's do in TaSe₂, though a real gap may also be wider."]}, "run_times": {"this_property": ["Our DFT code, r²SCAN single point with Bader charges (64 atoms, 108 k-points, spin-polarised): 13 min on 16 vCPUs (AMD EPYC)."]}}